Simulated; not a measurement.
{"formula": "Bi6TiV2O16", "space_group": "C2", "property": "infrared spectrum", "method": {"name": "r²SCAN, from the harmonic vibrations at Γ and the Born charges", "program": "dft", "known_error": "In our tests of r²SCAN on 200 measured infrared and Raman lines of 41 crystals, half of the frequencies were within 1.6% and nine in ten within 7%, soft ones worst, but no intensity was compared with a measurement."}, "notes": ["By symmetry, the optical modes are 35A + 37B, seen in both Raman and infrared spectra.", "Only a few kinds of bond are examined in naming a mode's motion, so it may also stretch others.", "The lines are at their harmonic, transverse frequencies. Stability away from Γ wasn't calculated. Intensities are areas, averaged over directions and for a mole of the formula as it's written. A relative one has the largest as 100. Brackets give the direction of the field that is absorbed. Only the main shares of the kinetic energy are given.", "r²SCAN can greatly overstate the polar distortion of a salt of Pb or Bi, and the frequencies and the static permittivity may then be well off.", "The values leave out spin–orbit coupling."], "caution": "Some of these results are doubtful; see the notes after them.", "values": {"infrared_active_lines": 72, "strongest_line_cm-1": 298, "its_intensity_km_per_mol": 2789, "total_intensity_km_per_mol": 32473, "highest_polar_longitudinal_frequency_cm-1": 939, "lines": [{"frequency_cm-1": 33, "symmetry": "B (⊥ b)", "relative_intensity": 0, "raman_active": true, "kinetic_energy": "O 73%"}, {"frequency_cm-1": 47, "symmetry": "A (∥ b)", "relative_intensity": 7, "raman_active": true, "kinetic_energy": "Bi 50%, O 29%, V 15%"}, {"frequency_cm-1": 47, "symmetry": "B (⊥ b)", "relative_intensity": 2, "raman_active": true, "kinetic_energy": "Bi 69%, O 27%"}, {"frequency_cm-1": 56, "symmetry": "B (⊥ b)", "relative_intensity": 3, "raman_active": true, "kinetic_energy": "Bi 86%"}, {"frequency_cm-1": 65, "symmetry": "A (∥ b)", "relative_intensity": 0, "raman_active": true, "kinetic_energy": "Bi 81%, O 18%"}, {"frequency_cm-1": 73, "symmetry": "A (∥ b)", "relative_intensity": 0, "raman_active": true, "kinetic_energy": "Bi 91%"}, {"frequency_cm-1": 75, "symmetry": "B (⊥ b)", "relative_intensity": 41, "raman_active": true, "kinetic_energy": "Bi 55%, O 28%"}, {"frequency_cm-1": 77, "symmetry": "A (∥ b)", "relative_intensity": 2, "raman_active": true, "kinetic_energy": "Bi 90%"}, {"frequency_cm-1": 81, "symmetry": "B (⊥ b)", "relative_intensity": 3, "raman_active": true, "kinetic_energy": "Bi 81%"}, {"frequency_cm-1": 81, "symmetry": "B (⊥ b)", "relative_intensity": 4, "raman_active": true, "kinetic_energy": "Bi 73%, O 23%"}, {"frequency_cm-1": 83, "symmetry": "A (∥ b)", "relative_intensity": 6, "raman_active": true, "kinetic_energy": "Bi 71%, O 23%"}, {"frequency_cm-1": 86, "symmetry": "B (⊥ b)", "relative_intensity": 3, "raman_active": true, "kinetic_energy": "Bi 49%, O 46%"}, {"frequency_cm-1": 98, "symmetry": "B (⊥ b)", "relative_intensity": 13, "raman_active": true, "kinetic_energy": "Bi 52%, O 41%"}, {"frequency_cm-1": 101, "symmetry": "A (∥ b)", "relative_intensity": 2, "raman_active": true, "kinetic_energy": "Bi 58%, O 32%"}, {"frequency_cm-1": 111, "symmetry": "B (⊥ b)", "relative_intensity": 33, "raman_active": true, "kinetic_energy": "O 47%, Bi 29%, V 19%"}, {"frequency_cm-1": 112, "symmetry": "A (∥ b)", "relative_intensity": 2, "raman_active": true, "kinetic_energy": "O 47%, Bi 44%"}, {"frequency_cm-1": 112, "symmetry": "A (∥ b)", "relative_intensity": 0, "raman_active": true, "kinetic_energy": "O 62%, Bi 20%, V 17%"}, {"frequency_cm-1": 126, "symmetry": "A (∥ b)", "relative_intensity": 7, "raman_active": true, "kinetic_energy": "O 54%, Bi 35%"}, {"frequency_cm-1": 129, "symmetry": "B (⊥ b)", "relative_intensity": 2, "raman_active": true, "kinetic_energy": "Bi 63%, O 30%"}, {"frequency_cm-1": 134, "symmetry": "B (⊥ b)", "relative_intensity": 2, "raman_active": true, "kinetic_energy": "O 50%, Bi 48%"}, {"frequency_cm-1": 139, "symmetry": "A (∥ b)", "relative_intensity": 0, "raman_active": true, "kinetic_energy": "Bi 74%, O 25%"}, {"frequency_cm-1": 146, "symmetry": "A (∥ b)", "relative_intensity": 1, "raman_active": true, "kinetic_energy": "O 59%, Bi 36%"}, {"frequency_cm-1": 147, "symmetry": "B (⊥ b)", "relative_intensity": 0, "raman_active": true, "kinetic_energy": "Bi 48%, O 37%"}, {"frequency_cm-1": 157, "symmetry": "B (⊥ b)", "relative_intensity": 0, "raman_active": true, "kinetic_energy": "O 55%, Bi 39%"}, {"frequency_cm-1": 166, "symmetry": "A (∥ b)", "relative_intensity": 0, "raman_active": true, "kinetic_energy": "O 50%, Bi 47%"}, {"frequency_cm-1": 167, "symmetry": "A (∥ b)", "relative_intensity": 0, "raman_active": true, "kinetic_energy": "Bi 81%, O 17%"}, {"frequency_cm-1": 184, "symmetry": "A (∥ b)", "relative_intensity": 0, "raman_active": true, "kinetic_energy": "O 63%, V 29%", "motion": "shifts VO₄ groups"}, {"frequency_cm-1": 211, "symmetry": "B (⊥ b)", "relative_intensity": 16, "raman_active": true, "kinetic_energy": "O 84%"}, {"frequency_cm-1": 222, "symmetry": "A (∥ b)", "relative_intensity": 2, "raman_active": true, "kinetic_energy": "O 77%, Bi 17%"}, {"frequency_cm-1": 232, "symmetry": "B (⊥ b)", "relative_intensity": 22, "raman_active": true, "kinetic_energy": "O 85%"}, {"frequency_cm-1": 255, "symmetry": "A (∥ b)", "relative_intensity": 32, "raman_active": true, "kinetic_energy": "O 66%, Ti 29%"}, {"frequency_cm-1": 259, "symmetry": "B (⊥ b)", "relative_intensity": 37, "raman_active": true, "kinetic_energy": "O 94%"}, {"frequency_cm-1": 271, "symmetry": "A (∥ b)", "relative_intensity": 7, "raman_active": true, "kinetic_energy": "O 60%, Ti 26%"}, {"frequency_cm-1": 272, "symmetry": "B (⊥ b)", "relative_intensity": 3, "raman_active": true, "kinetic_energy": "O 68%, Ti 27%", "motion": "bends VO₄ groups"}, {"frequency_cm-1": 274, "symmetry": "B (⊥ b)", "relative_intensity": 0, "raman_active": true, "kinetic_energy": "O 83%"}, {"frequency_cm-1": 279, "symmetry": "A (∥ b)", "relative_intensity": 12, "raman_active": true, "kinetic_energy": "O 95%"}, {"frequency_cm-1": 282, "symmetry": "B (⊥ b)", "relative_intensity": 43, "raman_active": true, "kinetic_energy": "O 80%"}, {"frequency_cm-1": 298, "symmetry": "A (∥ b)", "relative_intensity": 100, "raman_active": true, "kinetic_energy": "O 90%"}, {"frequency_cm-1": 304, "symmetry": "B (⊥ b)", "relative_intensity": 0, "raman_active": true, "kinetic_energy": "O 91%", "motion": "bends VO₄ groups"}, {"frequency_cm-1": 306, "symmetry": "A (∥ b)", "relative_intensity": 2, "raman_active": true, "kinetic_energy": "O 95%", "motion": "bends VO₄ groups"}, {"frequency_cm-1": 321, "symmetry": "A (∥ b)", "relative_intensity": 9, "raman_active": true, "kinetic_energy": "O 91%", "motion": "bends VO₄ groups"}, {"frequency_cm-1": 330, "symmetry": "B (⊥ b)", "relative_intensity": 2, "raman_active": true, "kinetic_energy": "O 85%"}, {"frequency_cm-1": 333, "symmetry": "B (⊥ b)", "relative_intensity": 64, "raman_active": true, "kinetic_energy": "O 88%"}, {"frequency_cm-1": 341, "symmetry": "B (⊥ b)", "relative_intensity": 4, "raman_active": true, "kinetic_energy": "O 68%, Ti 16%", "motion": "bends VO₄ groups"}, {"frequency_cm-1": 354, "symmetry": "A (∥ b)", "relative_intensity": 9, "raman_active": true, "kinetic_energy": "O 93%"}, {"frequency_cm-1": 363, "symmetry": "B (⊥ b)", "relative_intensity": 3, "raman_active": true, "kinetic_energy": "O 86%"}, {"frequency_cm-1": 366, "symmetry": "A (∥ b)", "relative_intensity": 0, "raman_active": true, "kinetic_energy": "O 94%"}, {"frequency_cm-1": 377, "symmetry": "A (∥ b)", "relative_intensity": 7, "raman_active": true, "kinetic_energy": "O 90%", "motion": "bends VO₄ groups"}, {"frequency_cm-1": 381, "symmetry": "B (⊥ b)", "relative_intensity": 7, "raman_active": true, "kinetic_energy": "O 80%"}, {"frequency_cm-1": 395, "symmetry": "A (∥ b)", "relative_intensity": 31, "raman_active": true, "kinetic_energy": "O 79%"}, {"frequency_cm-1": 397, "symmetry": "B (⊥ b)", "relative_intensity": 37, "raman_active": true, "kinetic_energy": "O 70%, V 18%"}, {"frequency_cm-1": 409, "symmetry": "B (⊥ b)", "relative_intensity": 87, "raman_active": true, "kinetic_energy": "O 88%"}, {"frequency_cm-1": 417, "symmetry": "A (∥ b)", "relative_intensity": 0, "raman_active": true, "kinetic_energy": "O 73%, V 19%"}, {"frequency_cm-1": 429, "symmetry": "B (⊥ b)", "relative_intensity": 2, "raman_active": true, "kinetic_energy": "O 79%, Ti 15%"}, {"frequency_cm-1": 436, "symmetry": "B (⊥ b)", "relative_intensity": 11, "raman_active": true, "kinetic_energy": "O 90%"}, {"frequency_cm-1": 442, "symmetry": "A (∥ b)", "relative_intensity": 4, "raman_active": true, "kinetic_energy": "O 98%"}, {"frequency_cm-1": 451, "symmetry": "B (⊥ b)", "relative_intensity": 67, "raman_active": true, "kinetic_energy": "O 95%"}, {"frequency_cm-1": 455, "symmetry": "A (∥ b)", "relative_intensity": 0, "raman_active": true, "kinetic_energy": "O 99%"}, {"frequency_cm-1": 515, "symmetry": "A (∥ b)", "relative_intensity": 0, "raman_active": true, "kinetic_energy": "O 95%"}, {"frequency_cm-1": 519, "symmetry": "B (⊥ b)", "relative_intensity": 5, "raman_active": true, "kinetic_energy": "O 96%"}, {"frequency_cm-1": 522, "symmetry": "A (∥ b)", "relative_intensity": 9, "raman_active": true, "kinetic_energy": "O 96%"}, {"frequency_cm-1": 559, "symmetry": "B (⊥ b)", "relative_intensity": 12, "raman_active": true, "kinetic_energy": "O 95%"}, {"frequency_cm-1": 585, "symmetry": "B (⊥ b)", "relative_intensity": 6, "raman_active": true, "kinetic_energy": "O 83%", "motion": "stretches Ti–O"}, {"frequency_cm-1": 622, "symmetry": "A (∥ b)", "relative_intensity": 33, "raman_active": true, "kinetic_energy": "O 94%", "motion": "stretches Ti–O"}, {"frequency_cm-1": 704, "symmetry": "B (⊥ b)", "relative_intensity": 25, "raman_active": true, "kinetic_energy": "O 72%, V 27%", "motion": "stretches V–O antisymmetrically"}, {"frequency_cm-1": 729, "symmetry": "A (∥ b)", "relative_intensity": 98, "raman_active": true, "kinetic_energy": "O 69%, V 29%", "motion": "stretches V–O antisymmetrically"}, {"frequency_cm-1": 790, "symmetry": "B (⊥ b)", "relative_intensity": 96, "raman_active": true, "kinetic_energy": "O 70%, V 30%", "motion": "stretches V–O antisymmetrically"}, {"frequency_cm-1": 827, "symmetry": "A (∥ b)", "relative_intensity": 0, "raman_active": true, "kinetic_energy": "O 67%, V 33%", "motion": "stretches V–O antisymmetrically"}, {"frequency_cm-1": 855, "symmetry": "B (⊥ b)", "relative_intensity": 92, "raman_active": true, "kinetic_energy": "O 74%, V 25%", "motion": "stretches V–O"}, {"frequency_cm-1": 890, "symmetry": "A (∥ b)", "relative_intensity": 0, "raman_active": true, "kinetic_energy": "O 78%, V 22%", "motion": "stretches V–O"}, {"frequency_cm-1": 900, "symmetry": "B (⊥ b)", "relative_intensity": 33, "raman_active": true, "kinetic_energy": "O 86%", "motion": "stretches V–O"}, {"frequency_cm-1": 906, "symmetry": "A (∥ b)", "relative_intensity": 0, "raman_active": true, "kinetic_energy": "O 92%", "motion": "stretches V–O"}]}, "structure": {"cell": {"a": 15.642, "b": 5.554, "c": 11.473, "beta": 133.17}, "sites": [["Bi", "4c", 0.0059, 0, 0.3481], ["Bi", "4c", 0.164, 0.4983, 0.6794], ["Bi", "4c", 0.1757, 0.5588, 0.0157], ["Ti", "2a", 0, 0.966, 0], ["V", "4c", 0.1341, 0.4544, 0.2794], ["O", "2b", 0, 0.2461, 0.5], ["O", "2b", 0, 0.7611, 0.5], ["O", "4c", 0.0443, 0.6943, 0.1606], ["O", "4c", 0.0575, 0.1956, 0.1632], ["O", "4c", 0.1468, 0.4368, 0.4359], ["O", "4c", 0.1468, 0.7355, 0.8224], ["O", "4c", 0.1473, 0.915, 0.0664], ["O", "4c", 0.1499, 0.2307, 0.8182], ["O", "4c", 0.263, 0.4749, 0.3267]], "relaxed_in": "r²SCAN", "starting_structure": "a guess, made by putting other elements into another crystal's structure, and relaxing or resizing it with learned potentials"}, "ground_state": {"method": "r²SCAN", "program": "dft", "energy_above_hull_meV_per_atom": 0, "magnetic_order": "none"}, "notes_on_the_results": {"notes": ["The second strongest line, at 729 cm⁻¹, is 98% as strong as the strongest, so a small error could make them change places.", "The Born charges, as means over directions and each element's atoms, are 4.50 for Bi, 6.65 for Ti, 4.28 for V and −2.64 for O. A line's dipole needn't follow from the mean Born charges, since their principal values run from 3.64 to 5.99 for Bi and from −5.57 to −0.70 for O.", "The remaining notes are on the crystal's structure and ground state.", "Without spin–orbit coupling, a wide gap in r²SCAN of an oxide of Bi is typically within about 10% of the measured edge of absorption."]}, "run_times": {"this_property": ["r²SCAN DFPT Γ-point phonons, permittivity and Born charges with their ground state (25 atoms, 45 k-points, further k-points of its own for the field's response): 2.5 min on 16 vCPUs (Intel Xeon).", "r²SCAN DFPT Γ-point phonons with their ground state (25 atoms, 160 k-points): 8.2 min on 16 vCPUs (Intel Xeon).", "Together these used 2.9 vCPU-hours."]}}